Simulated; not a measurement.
{"material": "Pmc2₁ AlInN₂(110) [wurtzite (10-10)] on I4/m Ga₂Te₅(100)", "family": "junctions of semiconductors and insulators", "design": {"substrate": "Ga2Te5", "film": "AlInN2", "fit": 1}, "method": "One abrupt interface between two stoichiometric slabs in vacuum, at 0 K, with the film strained to the substrate. Indices are on the axes of each space group's standard setting. Each crystal was relaxed beforehand in r²SCAN+rVV10 in VASP. The learned potential PET-MAD ranked its faces and endings, and with D3 chose the arrangement, and but for magnetic metals and some other magnets set the film's thinning and inner displacements and each slab's far face, which DFT holds as they are. r²SCAN+rVV10 in our DFT code (PAW, 480 eV, dipole correction) relaxed up to 6 Å on each side of the interface, and the same atoms of each slab alone, for up to three pairs of endings. The values are those of the pair with the highest work of separation less the cost of its two cuts, which is the potential's less what the bare slabs gain in DFT. Band edges are those of the unstrained bulk crystals in HSE06, plus any spin–orbit shift from r²SCAN in VASP, lined up by the atoms' potentials in each slab's middle, and followed to the interface along any field there.", "check_against_measurements": {"summary": "The valence offsets were compared with published measurements on 103 pairs, whatever face was measured, and the conduction offsets on 40, many of them derived from measured gaps. They were 0.91 and 0.93 eV off (root mean square). Half of the valence offsets were within 0.38 eV, but 19 missed by over 1 eV, and the worst by 3.9 eV. Sorted afterwards, those with a face that is said to be made neutral by a partly filled plane, or with a warning of a field, did no better than predicting no change, and those with a gap of over 6 eV were about 1.2 eV off. The work and the dipole are unchecked. About a fifth of the library was added after this comparison: most of its magnets, ordered alloys and semimetals, every crystal of over 24 atoms, and those with Pr, Nd or a noble gas.", "properties": {"valence offset": {"bar": "missed, with a mean error in a change of 0.92 eV, against a bar of 0.35 and 1.76 for predicting no change", "least_change_taken_as_resolved": "0.95 eV"}, "conduction offset": {"bar": "missed, with a mean error in a change of 0.70 eV, against a bar of 0.35 and 1.42 for predicting no change", "least_change_taken_as_resolved": "0.95 eV"}}}, "warnings": ["AlInN₂ is a small ordered cell, which stands for a crystal whose mixed atoms are usually disordered. Its gap and band edges may differ from a random one's by a few tenths of an eV.", "Nothing tests how far the two crystals would react in time, or whether this interface could be grown. Other faces, endings or oxygen contents can give very different values."], "caution": "Some of these results are doubtful; see the notes after them.", "substrate": {"formula": "Ga2Te5", "space_group": "I4/m", "lattice_lengths_A": [8.016, 8.016, 6.861], "face": "(100)", "cells_in_the_ending": 1, "outer_planes_before_relaxing": "Te₂, Ga₂Te at 1.5 Å, Te₂ at 2.9 Å", "on_the_relaxed_bare_face": "each element's outermost atom lies at a depth of 0.0 Å for Te and 1.4 Å for Ga", "hse06_gap_eV": 1.5, "r2scan_rvv10_gap_without_spin_orbit_coupling_eV": 1.18, "spin_orbit_coupling_included": true, "bare_ionisation_energy_eV": 5.89, "bare_electron_affinity_eV": 4.4}, "film": {"formula": "AlInN2", "space_group": "Pmc2_1", "lattice_lengths_A": [3.288, 5.762, 5.368], "face": "(110)", "cells_in_the_ending": 1, "outer_planes_before_relaxing": "AlInN₂, AlInN₂ at 1.0 Å, AlInN₂ at 2.9 Å", "on_the_relaxed_bare_face": "each element's outermost atom lies at a depth of 0.0 Å for N, 0.1 Å for In and 0.3 Å for Al", "note": "The lattice lengths are the unstrained crystal's, and the bare levels the strained film's.", "hse06_gap_eV": 2.51, "r2scan_rvv10_gap_without_spin_orbit_coupling_eV": 1.75, "spin_orbit_coupling_included": true, "bare_ionisation_energy_eV": 6.07, "bare_electron_affinity_eV": 3.56}, "fit": "3 cells of AlInN₂(110) on 2 of Ga₂Te₅(100), with [1-10] along [001], in 110.0 Å² and 252 atoms; the film is strained by +3.4% and −0.4% in the plane and −1.2% along its normal", "values": {"valence_offset_eV": -1.6, "conduction_offset_eV": -0.58, "work_of_separation_J_per_m2": 0.74, "shortest_distance_across_A": 2.11, "interface_dipole_eV": -1.43, "alignment": "staggered (type II), with the lower conduction edge in AlInN₂ and the higher valence edge in Ga₂Te₅"}, "standard_errors": {}, "definitions": {"valence_offset_eV": "The film's valence edge less the substrate's.", "conduction_offset_eV": "The film's conduction edge less the substrate's.", "work_of_separation_J_per_m2": "The energy to part the interface into two relaxed slabs, with the film still strained.", "shortest_distance_across_A": "The shortest distance between an atom of the substrate and one of the film.", "interface_dipole_eV": "How far joining raises the film's levels against the substrate's, from where a common vacuum level puts them."}, "search": ["the learned potential PET-MAD, with D3's dispersion, relaxed 32 placings, and has a work of separation of 0.59 J/m² for this one", "Ga₂Te₅ ends, before relaxing and in one cell of its face, in Te₂, Ga₂Te at 1.5 Å, Te₂ at 2.9 Å", "AlInN₂ ends, before relaxing and in one cell of its face, in AlInN₂, AlInN₂ at 1.0 Å, AlInN₂ at 2.9 Å", "AlInN₂'s indices are on its ordered cell's axes, and its (110) is the (10-10) face of its parent wurtzite"], "other_endings": [], "bonding": "shortest distance across 2.11 Å (N–Te, the film's atom first); contacts within 1.17 times their covalent radii and 0.7 Å of both atoms' shortest: N–Te 2.7 per nm² at 2.11–2.35 Å, Al–Te 0.9 per nm² at 2.70 Å, In–Te 2.7 per nm² at 2.73–2.84 Å", "structure": {"cell_A": [[6.861, 0.0, 0.0], [0.0, 16.032, 0.0], [0.0, 0.0, 56.0]], "symbols": "Te Te Ga Ga Te Te Te Te Te Ga Ga Te Te Te Te Te Ga Ga Te Te Te Te Te Ga Ga Te Te Te Te Te Ga Ga Te Te Te Te Te Ga Ga Te Te Te Te Te Ga Ga Te Te Te Te Te Ga Ga Te Te Te Te Te Ga Ga Te Te Te Te Te Ga Ga Te Te Te Te Te Ga Ga Te Te Te Te Te Ga Ga Te Te Te N In Al N N Al In N N In Al N N Al In N N In Al N N Al In N N In Al N N Al In N N In Al N N Al In N N In Al N N Al In N N In Al N N Al In N N In Al N N Al In N N In Al N N Al In N N In Al N N Al In N N In Al N N Al In N N In Al N N Al In N N In Al N N Al In N N In Al N N Al In N N In Al N N Al In N N In Al N N Al In N N In Al N N Al In N N In Al N N Al In N N In Al N N Al In N N In Al N N Al In N N In Al N N Al In N", "substrate_atoms": 84, "positions_from_the_learned_potential_A": [[3.43, 1.29, 6.67], [6.86, 6.47, 6.59], [1.67, 15.85, 7.99], [5.19, 15.85, 7.99], [3.43, 3.82, 8.27], [6.86, 1.38, 9.38], [3.43, 6.61, 9.59], [6.86, 5.33, 10.54], [3.43, 2.45, 10.68], [5.15, 4.01, 12.03], [1.72, 4.01, 12.03], [0.0, 0.0, 12.03], [3.43, 5.49, 13.39], [0.0, 2.64, 13.51], [3.43, 1.36, 14.55], [0.0, 6.53, 14.67], [1.72, 0.0, 16.04], [5.15, 0.0, 16.04], [3.43, 4.01, 16.04], [0.0, 1.48, 17.4], [3.43, 6.65, 17.52], [0.0, 5.37, 18.56], [3.43, 2.52, 18.68], [5.15, 4.01, 20.05], [1.72, 4.01, 20.05], [0.0, 0.0, 20.05], [3.43, 5.49, 21.41], [0.0, 2.64, 21.53], [3.43, 1.36, 22.57], [0.0, 6.53, 22.69], [1.72, 0.0, 24.05], [5.15, 0.0, 24.05], [3.43, 4.01, 24.05], [6.86, 1.49, 25.34], [3.43, 6.72, 25.56], [6.79, 5.06, 26.53], [3.36, 2.43, 26.89], [4.88, 4.13, 28.14], [1.78, 4.07, 28.17], [0.03, 0.05, 28.71], [3.3, 5.84, 29.35], [6.71, 2.89, 29.73], [3.43, 9.3, 6.67], [6.86, 14.49, 6.59], [1.67, 7.83, 7.99], [5.19, 7.83, 7.99], [3.43, 11.84, 8.27], [6.86, 9.4, 9.38], [3.43, 14.63, 9.59], [6.86, 13.35, 10.54], [3.43, 10.47, 10.68], [5.15, 12.02, 12.03], [1.72, 12.02, 12.03], [0.0, 8.02, 12.03], [3.43, 13.51, 13.39], [0.0, 10.66, 13.51], [3.43, 9.38, 14.55], [0.0, 14.55, 14.67], [1.72, 8.02, 16.04], [5.15, 8.02, 16.04], [3.43, 12.02, 16.04], [0.0, 9.5, 17.4], [3.43, 14.67, 17.52], [0.0, 13.39, 18.56], [3.43, 10.54, 18.68], [5.15, 12.02, 20.05], [1.72, 12.02, 20.05], [0.0, 8.02, 20.05], [3.43, 13.51, 21.41], [0.0, 10.66, 21.53], [3.43, 9.38, 22.57], [0.0, 14.55, 22.69], [1.72, 8.02, 24.05], [5.15, 8.02, 24.05], [3.43, 12.02, 24.05], [0.0, 9.48, 25.47], [3.44, 14.66, 25.55], [0.11, 13.74, 26.93], [3.5, 10.7, 26.87], [5.23, 12.2, 28.14], [1.86, 12.25, 28.19], [0.0, 7.74, 27.71], [3.59, 13.75, 29.59], [0.12, 10.53, 29.13], [5.43, 10.54, 49.33], [5.36, 12.59, 49.35], [1.85, 12.55, 49.13], [1.69, 10.81, 49.41], [0.31, 13.48, 48.71], [0.22, 15.38, 48.62], [3.49, 15.39, 48.68], [3.47, 13.21, 48.52], [0.28, 10.48, 46.69], [0.17, 12.66, 46.64], [3.53, 12.64, 46.63], [3.39, 10.77, 46.61], [2.01, 13.43, 45.87], [1.9, 15.32, 45.77], [5.22, 15.36, 45.79], [5.14, 13.17, 45.72], [1.96, 10.46, 43.92], [1.87, 12.65, 43.88], [5.22, 12.65, 43.86], [5.09, 10.76, 43.77], [3.69, 13.41, 43.04], [3.58, 15.3, 42.96], [0.06, 15.35, 42.94], [6.84, 13.16, 42.9], [3.64, 10.46, 41.09], [3.56, 12.65, 41.06], [0.04, 12.65, 41.04], [6.78, 10.76, 40.95], [5.38, 13.41, 40.22], [5.26, 15.3, 40.13], [1.75, 15.35, 40.11], [1.67, 13.16, 40.08], [5.33, 10.46, 38.27], [5.24, 12.65, 38.24], [1.73, 12.65, 38.21], [1.6, 10.76, 38.12], [0.2, 13.41, 37.4], [0.09, 15.3, 37.31], [3.43, 15.35, 37.29], [3.35, 13.16, 37.26], [0.16, 10.51, 35.46], [0.08, 12.7, 35.39], [3.41, 12.67, 35.4], [3.3, 10.78, 35.3], [1.92, 13.44, 34.52], [1.75, 15.32, 34.5], [5.18, 15.36, 34.48], [5.0, 13.17, 34.43], [1.81, 10.49, 32.68], [1.67, 12.64, 32.53], [5.16, 12.65, 32.58], [5.01, 10.77, 32.48], [3.59, 13.47, 31.71], [3.44, 15.32, 32.08], [6.82, 15.28, 31.44], [6.69, 13.24, 31.78], [5.43, 5.2, 49.33], [5.36, 7.25, 49.35], [1.85, 7.21, 49.13], [1.69, 5.47, 49.41], [0.31, 8.13, 48.71], [0.22, 10.03, 48.62], [3.49, 10.04, 48.68], [3.47, 7.87, 48.52], [0.28, 5.13, 46.69], [0.17, 7.32, 46.64], [3.53, 7.29, 46.63], [3.39, 5.42, 46.61], [2.01, 8.09, 45.87], [1.9, 9.98, 45.77], [5.22, 10.02, 45.79], [5.14, 7.82, 45.72], [1.96, 5.12, 43.92], [1.87, 7.3, 43.88], [5.22, 7.31, 43.86], [5.09, 5.42, 43.77], [3.69, 8.07, 43.04], [3.58, 9.96, 42.96], [0.06, 10.0, 42.94], [6.84, 7.82, 42.9], [3.64, 5.12, 41.09], [3.56, 7.3, 41.06], [0.04, 7.31, 41.04], [6.78, 5.42, 40.95], [5.38, 8.07, 40.22], [5.26, 9.96, 40.13], [1.75, 10.0, 40.11], [1.67, 7.82, 40.08], [5.33, 5.12, 38.27], [5.24, 7.3, 38.24], [1.73, 7.31, 38.21], [1.6, 5.42, 38.12], [0.2, 8.07, 37.4], [0.09, 9.96, 37.31], [3.43, 10.0, 37.29], [3.35, 7.82, 37.26], [0.15, 5.12, 35.44], [0.08, 7.31, 35.4], [3.41, 7.3, 35.43], [3.29, 5.41, 35.31], [1.92, 8.1, 34.61], [1.76, 9.97, 34.56], [5.14, 9.99, 34.56], [5.02, 7.82, 34.52], [1.86, 5.17, 32.68], [1.91, 7.35, 32.59], [5.06, 7.32, 32.65], [4.92, 5.44, 32.52], [3.66, 8.14, 31.77], [3.46, 9.87, 32.09], [6.8, 9.74, 31.76], [6.77, 7.62, 31.91], [5.43, 15.88, 49.33], [5.36, 1.9, 49.35], [1.85, 1.86, 49.13], [1.69, 0.13, 49.41], [0.31, 2.79, 48.71], [0.22, 4.69, 48.62], [3.49, 4.7, 48.68], [3.47, 2.52, 48.52], [0.28, 15.82, 46.69], [0.17, 1.97, 46.64], [3.53, 1.95, 46.63], [3.39, 0.08, 46.61], [2.01, 2.74, 45.87], [1.9, 4.64, 45.77], [5.22, 4.68, 45.79], [5.14, 2.48, 45.72], [1.96, 15.8, 43.92], [1.87, 1.96, 43.88], [5.22, 1.96, 43.86], [5.09, 0.08, 43.77], [3.69, 2.73, 43.04], [3.58, 4.61, 42.96], [0.06, 4.66, 42.94], [6.84, 2.47, 42.9], [3.64, 15.8, 41.09], [3.56, 1.96, 41.06], [0.04, 1.96, 41.04], [6.78, 0.08, 40.95], [5.38, 2.73, 40.22], [5.26, 4.61, 40.13], [1.75, 4.66, 40.11], [1.67, 2.47, 40.08], [5.33, 15.8, 38.27], [5.24, 1.96, 38.24], [1.73, 1.96, 38.21], [1.6, 0.08, 38.12], [0.2, 2.73, 37.4], [0.09, 4.61, 37.31], [3.43, 4.66, 37.29], [3.35, 2.47, 37.26], [0.17, 15.82, 35.45], [0.08, 1.99, 35.4], [3.41, 1.95, 35.4], [3.31, 0.06, 35.27], [1.9, 2.73, 34.55], [1.77, 4.61, 34.52], [5.12, 4.61, 34.51], [5.03, 2.43, 34.45], [1.79, 15.88, 32.62], [1.83, 2.05, 32.5], [5.04, 2.02, 32.56], [5.03, 0.11, 32.42], [3.61, 2.78, 31.7], [3.44, 4.57, 31.81], [6.83, 5.1, 31.73], [6.7, 2.7, 31.83]], "relaxed_positions_A": [[3.43, 1.29, 6.67], [6.86, 6.47, 6.59], [1.67, 15.85, 7.99], [5.19, 15.85, 7.99], [3.43, 3.82, 8.27], [6.86, 1.38, 9.38], [3.43, 6.61, 9.59], [6.86, 5.33, 10.54], [3.43, 2.45, 10.68], [5.15, 4.01, 12.03], [1.72, 4.01, 12.03], [0.0, 0.0, 12.03], [3.43, 5.49, 13.39], [0.0, 2.64, 13.51], [3.43, 1.36, 14.55], [0.0, 6.53, 14.67], [1.72, 0.0, 16.04], [5.15, 0.0, 16.04], [3.43, 4.01, 16.04], [0.0, 1.48, 17.4], [3.43, 6.65, 17.52], [0.0, 5.37, 18.56], [3.43, 2.52, 18.68], [5.15, 4.01, 20.05], [1.72, 4.01, 20.05], [0.0, 0.0, 20.05], [3.43, 5.49, 21.41], [0.0, 2.64, 21.53], [3.43, 1.36, 22.57], [0.0, 6.53, 22.69], [1.72, 0.0, 24.05], [5.15, 0.0, 24.05], [3.43, 4.01, 24.05], [6.86, 1.48, 25.35], [3.43, 6.63, 25.51], [6.79, 5.41, 26.95], [3.34, 2.39, 26.8], [4.91, 4.03, 28.09], [1.73, 3.96, 28.16], [0.07, -0.22, 28.62], [3.31, 5.67, 29.33], [6.69, 2.49, 29.61], [3.43, 9.3, 6.67], [6.86, 14.49, 6.59], [1.67, 7.83, 7.99], [5.19, 7.83, 7.99], [3.43, 11.84, 8.27], [6.86, 9.4, 9.38], [3.43, 14.63, 9.59], [6.86, 13.35, 10.54], [3.43, 10.47, 10.68], [5.15, 12.02, 12.03], [1.72, 12.02, 12.03], [0.0, 8.02, 12.03], [3.43, 13.51, 13.39], [0.0, 10.66, 13.51], [3.43, 9.38, 14.55], [0.0, 14.55, 14.67], [1.72, 8.02, 16.04], [5.15, 8.02, 16.04], [3.43, 12.02, 16.04], [0.0, 9.5, 17.4], [3.43, 14.67, 17.52], [0.0, 13.39, 18.56], [3.43, 10.54, 18.68], [5.15, 12.02, 20.05], [1.72, 12.02, 20.05], [0.0, 8.02, 20.05], [3.43, 13.51, 21.41], [0.0, 10.66, 21.53], [3.43, 9.38, 22.57], [0.0, 14.55, 22.69], [1.72, 8.02, 24.05], [5.15, 8.02, 24.05], [3.43, 12.02, 24.05], [0.0, 9.47, 25.36], [3.45, 14.65, 25.56], [0.14, 13.48, 26.74], [3.54, 10.6, 26.77], [5.34, 11.96, 28.07], [1.87, 12.08, 28.12], [-0.12, 6.91, 29.7], [3.65, 13.62, 29.52], [0.22, 10.23, 28.96], [5.41, 10.54, 49.31], [5.34, 12.59, 49.34], [1.82, 12.55, 49.11], [1.67, 10.82, 49.4], [0.29, 13.48, 48.7], [0.19, 15.38, 48.6], [3.47, 15.39, 48.66], [3.45, 13.22, 48.5], [0.26, 10.48, 46.68], [0.15, 12.66, 46.62], [3.51, 12.64, 46.62], [3.37, 10.77, 46.59], [1.98, 13.44, 45.85], [1.88, 15.33, 45.76], [5.2, 15.37, 45.77], [5.12, 13.17, 45.71], [1.94, 10.46, 43.9], [1.85, 12.65, 43.86], [5.2, 12.65, 43.84], [5.07, 10.77, 43.75], [3.67, 13.42, 43.03], [3.55, 15.3, 42.94], [0.04, 15.35, 42.92], [6.82, 13.16, 42.88], [3.62, 10.46, 41.08], [3.54, 12.65, 41.04], [0.02, 12.65, 41.02], [6.75, 10.77, 40.93], [5.36, 13.42, 40.21], [5.24, 15.3, 40.12], [1.73, 15.35, 40.1], [1.65, 13.16, 40.06], [5.31, 10.46, 38.26], [5.22, 12.65, 38.22], [1.71, 12.65, 38.2], [1.58, 10.77, 38.11], [0.18, 13.42, 37.38], [0.06, 15.3, 37.3], [3.41, 15.35, 37.28], [3.33, 13.16, 37.24], [0.13, 10.51, 35.45], [0.06, 12.71, 35.36], [3.39, 12.67, 35.38], [3.28, 10.78, 35.29], [1.91, 13.46, 34.52], [1.74, 15.33, 34.47], [5.15, 15.37, 34.44], [4.97, 13.19, 34.43], [1.8, 10.53, 32.68], [1.7, 12.67, 32.52], [5.13, 12.67, 32.58], [4.96, 10.8, 32.47], [3.59, 13.48, 31.65], [3.43, 15.33, 31.98], [6.82, 15.24, 31.39], [6.69, 13.2, 31.82], [5.41, 5.2, 49.31], [5.34, 7.25, 49.34], [1.82, 7.21, 49.11], [1.67, 5.47, 49.4], [0.29, 8.14, 48.7], [0.19, 10.04, 48.6], [3.47, 10.05, 48.66], [3.45, 7.87, 48.5], [0.26, 5.14, 46.68], [0.15, 7.32, 46.62], [3.51, 7.3, 46.62], [3.37, 5.43, 46.59], [1.98, 8.09, 45.85], [1.88, 9.98, 45.76], [5.2, 10.02, 45.77], [5.12, 7.83, 45.71], [1.94, 5.12, 43.9], [1.85, 7.31, 43.86], [5.2, 7.31, 43.84], [5.07, 5.42, 43.75], [3.67, 8.07, 43.03], [3.55, 9.96, 42.94], [0.04, 10.01, 42.92], [6.82, 7.82, 42.88], [3.62, 5.12, 41.08], [3.54, 7.31, 41.04], [0.02, 7.31, 41.02], [6.75, 5.42, 40.93], [5.36, 8.07, 40.21], [5.24, 9.96, 40.12], [1.73, 10.01, 40.1], [1.65, 7.82, 40.06], [5.31, 5.12, 38.26], [5.22, 7.31, 38.22], [1.71, 7.31, 38.2], [1.58, 5.42, 38.11], [0.18, 8.07, 37.38], [0.06, 9.96, 37.3], [3.41, 10.01, 37.28], [3.33, 7.82, 37.24], [0.14, 5.12, 35.44], [0.07, 7.3, 35.38], [3.39, 7.3, 35.4], [3.27, 5.41, 35.3], [1.89, 8.1, 34.57], [1.74, 9.97, 34.53], [5.12, 9.98, 34.51], [5.01, 7.82, 34.49], [1.81, 5.16, 32.67], [1.83, 7.33, 32.52], [5.03, 7.33, 32.61], [4.95, 5.44, 32.52], [3.61, 8.15, 31.78], [3.42, 9.88, 32.06], [6.79, 9.99, 31.66], [6.7, 7.85, 31.86], [5.41, 15.89, 49.31], [5.34, 1.91, 49.34], [1.82, 1.87, 49.11], [1.67, 0.13, 49.4], [0.29, 2.79, 48.7], [0.19, 4.69, 48.6], [3.47, 4.7, 48.66], [3.45, 2.53, 48.5], [0.26, 15.83, 46.68], [0.15, 1.98, 46.62], [3.51, 1.95, 46.62], [3.37, 0.08, 46.59], [1.98, 2.75, 45.85], [1.88, 4.64, 45.76], [5.2, 4.68, 45.77], [5.12, 2.48, 45.71], [1.94, 15.81, 43.9], [1.85, 1.96, 43.86], [5.2, 1.97, 43.84], [5.07, 0.08, 43.75], [3.67, 2.73, 43.03], [3.55, 4.62, 42.94], [0.04, 4.66, 42.92], [6.82, 2.48, 42.88], [3.62, 15.81, 41.08], [3.54, 1.96, 41.04], [0.02, 1.97, 41.02], [6.75, 0.08, 40.93], [5.36, 2.73, 40.21], [5.24, 4.62, 40.12], [1.73, 4.66, 40.1], [1.65, 2.48, 40.06], [5.31, 15.81, 38.26], [5.22, 1.96, 38.22], [1.71, 1.97, 38.2], [1.58, 0.08, 38.11], [0.18, 2.73, 37.38], [0.06, 4.62, 37.3], [3.41, 4.66, 37.28], [3.33, 2.48, 37.24], [0.15, 15.82, 35.43], [0.08, 1.99, 35.38], [3.4, 1.96, 35.37], [3.29, 0.07, 35.26], [1.89, 2.73, 34.53], [1.75, 4.62, 34.5], [5.1, 4.63, 34.48], [5.03, 2.44, 34.42], [1.78, 15.87, 32.59], [1.82, 2.04, 32.47], [5.03, 2.01, 32.52], [5.02, 0.1, 32.37], [3.6, 2.79, 31.7], [3.43, 4.59, 31.81], [6.81, 4.88, 31.61], [6.69, 2.65, 31.71]], "largest_force_eV_per_A": 0.042}, "notes_on_the_results": {"warnings": ["The joined cell has rearranged, moving an atom of Te in Ga₂Te₅ by 2.0 Å, and another search could end elsewhere."]}, "run_times": ["structure search with the learned potential PET-MAD and D3 (252 atoms): 531 s on 16 vCPUs (AMD EPYC).", "r²SCAN+rVV10 potentials and edges of a bulk crystal in our DFT code, 2 runs (7 to 8 atoms): 5 to 7 s each on 16 vCPUs (AMD EPYC, Intel Xeon).", "HSE06 band edges of a bulk crystal in our DFT code, 2 runs (7 to 8 atoms): 8 to 9 s each on 16 vCPUs (AMD EPYC).", "r²SCAN+rVV10 relaxation of a slab in our DFT code, 3 runs (84 to 252 atoms): 106 to 1,470 s each on 16 vCPUs (AMD EPYC, Intel Xeon).", "r²SCAN+rVV10 single point of a slab in our DFT code (252 atoms): 269 s on 60 vCPUs (AMD EPYC).", "r²SCAN+rVV10 single point of a slab in our DFT code, 2 runs (84 to 168 atoms): 114 to 119 s each on 16 vCPUs (AMD EPYC)."]}